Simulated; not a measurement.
{"series": "Adsorption of the hydrogen halides on β-Si₃N₄(10-10) with 4.5 NH₂ and 4.5 NH per nm², beyond DFT", "what_changes": "the halogen", "about": "These values are gathered from the members' own records, and the series may have further members that aren't given here. A pair of members is compared in the methods that have both. The methods disagree on it if two put it in opposite orders, each by more than any stated margin, and it's otherwise too close to tell if one is within that margin. Signs are counted likewise. A percentage is null where the mean size is within the margin. Agreement between methods doesn't show that they're right.", "quantities": [{"quantity": "adsorption energy, in eV", "methods_and_checks": ["Plane-wave PAW DFT, with one adsorbate in a periodic slab's cell. A learned potential proposed the poses, r²SCAN+rVV10 relaxed the best, and the other functionals took its lowest structure, which they relaxed again on metals and left as it was elsewhere, so another form may be lower in them. Each value is for the lowest structure found in which the adsorbate stays whole, counted from the clean slab and the free adsorbate, and is negative for binding. A member that reacted in every start, or in effect in its lowest structure, is missing. Reactions weren't searched for and no barrier was calculated, so a member with no remark on a lower product may be only metastable too. Members can also differ in their cell, as each one's coverage shows, and unlike surfaces in their slab's thickness and in how fully they're ended. The methods beyond DFT are single points on r²SCAN+rVV10's structures. The RPA takes the whole slab and PBEsol's orbitals, and rSE adds renormalised single excitations. A CCSD(T)-corrected value is RPA+rSE's on the slab, or failing that r²SCAN+rVV10's, plus CCSD(T)'s difference from it on a capped cluster."], "members": [{"member": "HF", "note": "0.8 per nm²; hydrogen-bonded; in r²SCAN+rVV10 its class is unchecked against measurements; in CCSD(T) its class is unchecked against measurements", "CCSD(T)-corrected": -0.69, "RPA+rSE": -0.77, "RPA": -0.62, "r²SCAN+rVV10": -0.87, "rev-vdW-DF2": -0.83, "RPBE-D3": -0.76, "HSE06-D3": -0.79, "ωB97M-V": -0.73}, {"member": "HCl", "note": "0.8 per nm²; no bond to the surface; the search also met a lower product of a reaction, at -1.52 eV in r²SCAN+rVV10; in r²SCAN+rVV10 its class is unchecked against measurements; in CCSD(T) its class is unchecked against measurements", "CCSD(T)-corrected": -0.19, "RPA+rSE": -0.19, "RPA": -0.13, "r²SCAN+rVV10": -0.21, "rev-vdW-DF2": -0.21, "RPBE-D3": -0.22, "HSE06-D3": -0.25, "ωB97M-V": -0.22}], "agreement": {"margin": 0.05, "all methods": {"on_each_member's_sign": {"agree": 2, "disagree": 0}, "on_each_pair's_order": {"agree": 1, "disagree": 0}}, "RPA+rSE against CCSD(T)-corrected": {"on_each_member's_sign": {"agree": 2, "disagree": 0}, "on_each_pair's_order": {"agree": 1, "disagree": 0}, "mean_difference": -0.04, "mean_absolute_difference_as_percent_of_the_mean_size": 9.1, "mean_absolute_difference_in_changes_between_members_as_percent_of_their_mean_size": 16.0}, "RPA against CCSD(T)-corrected": {"on_each_member's_sign": {"agree": 2, "disagree": 0}, "on_each_pair's_order": {"agree": 1, "disagree": 0}, "mean_difference": 0.065, "mean_absolute_difference_as_percent_of_the_mean_size": 14.8, "mean_absolute_difference_in_changes_between_members_as_percent_of_their_mean_size": 2.0}, "r²SCAN+rVV10 against CCSD(T)-corrected": {"on_each_member's_sign": {"agree": 2, "disagree": 0}, "on_each_pair's_order": {"agree": 1, "disagree": 0}, "mean_difference": -0.1, "mean_absolute_difference_as_percent_of_the_mean_size": 22.7, "mean_absolute_difference_in_changes_between_members_as_percent_of_their_mean_size": 32.0}, "rev-vdW-DF2 against CCSD(T)-corrected": {"on_each_member's_sign": {"agree": 2, "disagree": 0}, "on_each_pair's_order": {"agree": 1, "disagree": 0}, "mean_difference": -0.08, "mean_absolute_difference_as_percent_of_the_mean_size": 18.2, "mean_absolute_difference_in_changes_between_members_as_percent_of_their_mean_size": 24.0}, "RPBE-D3 against CCSD(T)-corrected": {"on_each_member's_sign": {"agree": 2, "disagree": 0}, "on_each_pair's_order": {"agree": 1, "disagree": 0}, "mean_difference": -0.05, "mean_absolute_difference_as_percent_of_the_mean_size": 11.4, "mean_absolute_difference_in_changes_between_members_as_percent_of_their_mean_size": 8.0}, "HSE06-D3 against CCSD(T)-corrected": {"on_each_member's_sign": {"agree": 2, "disagree": 0}, "on_each_pair's_order": {"agree": 1, "disagree": 0}, "mean_difference": -0.08, "mean_absolute_difference_as_percent_of_the_mean_size": 18.2, "mean_absolute_difference_in_changes_between_members_as_percent_of_their_mean_size": 8.0}, "ωB97M-V against CCSD(T)-corrected": {"on_each_member's_sign": {"agree": 2, "disagree": 0}, "on_each_pair's_order": {"agree": 1, "disagree": 0}, "mean_difference": -0.035, "mean_absolute_difference_as_percent_of_the_mean_size": 8.0, "mean_absolute_difference_in_changes_between_members_as_percent_of_their_mean_size": 2.0}}}]}